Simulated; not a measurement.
{"formula": "AgGa5Te8", "space_group": "C2", "property": "Seebeck coefficient against doping and temperature", "of": {"carriers": "holes"}, "method": {"name": "Boltzmann equation at a constant relaxation time, on r²SCAN's bands with spin–orbit coupling and without rVV10", "program": "The DFT code and BoltzTraP2 26.3.1", "known_error": "In our tests on 18 doped crystals with gaps under 1 eV in r²SCAN, it missed 76 measured coefficients by 24 μV/K in the median, and nine in ten by under 100. Our checks add no k-points between the lines that a note describes, so a value can occasionally be off by several times what they show, above all where many bands cross near an edge, as in a supercell."}, "notes": ["The undoped values hang on the gap, and the coefficient above all on the assumption that electrons and holes have the same relaxation time. At 300 K they hold only for a perfect crystal, since a real one's defects can outnumber so few carriers.", "Each mass is that of one parabolic band with as many holes and the same conductivity or Seebeck coefficient. Those are of the holes alone, and count the undoped crystal's own among them.", "The values without an axis are for grains of all orientations side by side. In so low a symmetry the axes are the conductivity's principal ones, which are found anew at each doping and temperature.", "While one sign of carrier conducts, the coefficient depends on how the relaxation time changes with energy, and not on its length. The second set of values has scattering in proportion to the density of states, which in doped crystals missed measurements by more, nearly always falling short, and sometimes had the wrong sign.", "Doping only moves the Fermi level in the static crystal's bands, which is crude at 10²¹ per cm³. Phonon drag and polarons are left out, and whether the crystal can be so doped or so heated isn't calculated.", "The remaining notes are on the crystal's structure and ground state.", "The ground state's two gaps alone don't show whether spin–orbit coupling has inverted the bands.", "r²SCAN+rVV10 puts Cu's and Ag's filled d levels too high, so such a compound's gap is typically 0.6 to 1.1 eV too narrow, and can close.", "With spin–orbit coupling a gap in r²SCAN+rVV10 is usually too narrow, unless the bands are inverted, so it needn't be nearer the real one than the gap without."], "caution": "Some of these results are doubtful; see the notes after them.", "structure": {"cell": {"a": 8.497, "b": 11.877, "c": 8.516, "beta": 90.36}, "sites": [["Ag", "2a", 0, 0, 0], ["Ga", "2a", 0, 0.4835, 0], ["Ga", "2b", 0, 0.01, 0.5], ["Ga", "2b", 0, 0.4949, 0.5], ["Ga", "4c", 0.2358, 0.2465, 0.2515], ["Te", "4c", 0.0073, 0.6277, 0.2477], ["Te", "4c", 0.0265, 0.1368, 0.7435], ["Te", "4c", 0.2435, 0.8669, 0.4822], ["Te", "4c", 0.2477, 0.3569, 0.9876]], "relaxed_in": "r²SCAN+rVV10", "starting_structure": "a guess, made by putting other elements into another crystal's structure, and relaxing or resizing it with learned potentials"}, "values": {"net_doping_per_cm3": [1e+18, 1e+19, 1e+20, 1e+21], "seebeck_coefficient_microvolt_per_K": {"300 K": [381, 224, 119, 34], "600 K": [-75, 273, 199, 62], "900 K": [-107, 4, 230, 84]}, "seebeck_coefficient_with_scattering_by_density_of_states_microvolt_per_K": {"300 K": [232, 106, 41, 11], "600 K": [-201, -28, 85, 21], "900 K": [-154, -154, 43, 31]}, "seebeck_coefficient_by_axis_microvolt_per_K": {"best conducting": {"300 K": [360, 201, 124, 29], "600 K": [-116, 270, 208, 56], "900 K": [-142, -36, 237, 79]}, "second": {"300 K": [386, 236, 111, 36], "600 K": [-38, 261, 202, 65], "900 K": [-80, 29, 235, 88]}, "third": {"300 K": [410, 248, 121, 39], "600 K": [-56, 289, 187, 66], "900 K": [-89, 27, 215, 87]}}, "conductivity_over_relaxation_time_1e18_per_ohm_m_s": {"300 K": [0.058, 0.51, 4.0, 30], "600 K": [0.31, 0.48, 3.7, 28], "900 K": [1.3, 1.2, 3.5, 25]}, "conductivity_over_relaxation_time_by_axis_1e18_per_ohm_m_s": {"best conducting": {"300 K": [0.078, 0.65, 4.3, 37], "600 K": [0.38, 0.54, 4.3, 34], "900 K": [1.6, 1.3, 4.0, 29]}, "second": {"300 K": [0.052, 0.46, 3.8, 29], "600 K": [0.3, 0.46, 3.5, 27], "900 K": [1.3, 1.2, 3.3, 24]}, "third": {"300 K": [0.044, 0.42, 3.8, 25], "600 K": [0.27, 0.43, 3.4, 24], "900 K": [1.1, 1.1, 3.1, 21]}}, "undoped_seebeck_coefficient_microvolt_per_K": {"300 K": -201, "600 K": -138, "900 K": -117}, "undoped_seebeck_coefficient_with_scattering_by_density_of_states_microvolt_per_K": {"300 K": -339, "600 K": -200, "900 K": -153}, "undoped_seebeck_coefficient_by_axis_microvolt_per_K": {"best conducting": {"300 K": -209, "600 K": -171, "900 K": -150}, "second": {"300 K": -188, "600 K": -107, "900 K": -92}, "third": {"300 K": -203, "600 K": -125, "900 K": -101}}, "undoped_conductivity_over_relaxation_time_1e18_per_ohm_m_s": {"300 K": 0.015, "600 K": 0.35, "900 K": 1.4}, "undoped_conductivity_over_relaxation_time_by_axis_1e18_per_ohm_m_s": {"best conducting": {"300 K": 0.02, "600 K": 0.43, "900 K": 1.6}, "second": {"300 K": 0.014, "600 K": 0.32, "900 K": 1.3}, "third": {"300 K": 0.012, "600 K": 0.29, "900 K": 1.2}}, "undoped_carriers_of_each_sign_per_cm3": {"300 K": 6.9e+16, "600 K": 2e+18, "900 K": 9.4e+18}, "fermi_level_below_the_valence_band_top_eV": {"300 K": [-0.05, 0.02, 0.12, 0.33], "600 K": [-0.13, -0.06, 0.08, 0.32], "900 K": [-0.17, -0.13, 0.03, 0.3]}, "conductivity_mass_in_electron_masses": {"300 K": [0.49, 0.55, 0.71, 0.92], "600 K": [0.68, 0.69, 0.75, 1.0], "900 K": [0.81, 0.81, 0.85, 1.1]}, "seebeck_mass_in_electron_masses": {"300 K": [0.47, 0.55, 0.96, 1.1], "600 K": [0.85, 0.87, 1.0, 1.0], "900 K": [1.0, 1.0, 1.1, 0.98]}, "highest_power_factor_over_relaxation_time_1e10_W_per_m_K2_s": {"300 K": 6.7, "600 K": 18, "900 K": 26}, "doping_at_that_power_factor_per_cm3": {"300 K": 3e+20, "600 K": 3e+20, "900 K": 4e+20}, "seebeck_coefficient_at_that_power_factor_microvolt_per_K": {"300 K": 80, "600 K": 131, "900 K": 156}, "with_a_coefficient_of_at_least_100_microvolt_per_K": {"highest_power_factor_over_relaxation_time_1e10_W_per_m_K2_s": {"300 K": 6.3}, "doping_at_that_power_factor_per_cm3": {"300 K": 2e+20}, "seebeck_coefficient_at_that_power_factor_microvolt_per_K": {"300 K": 101}}, "gap_of_these_bands_eV": 0.2}, "ground_state": {"method": "r²SCAN+rVV10", "program": "dft", "energy_above_hull_meV_per_atom": 0, "magnetic_order": "none"}, "notes_on_the_results": {"notes": ["The undoped crystal's own electrons and holes change the coefficient by 10 μV/K or more up to 10¹⁸ per cm³ at 300 K, up to 10¹⁹ at 600 K and up to 10²⁰ at 900 K, and the second set's often at heavier doping and lower temperature too. Those values, of which some even have their sign reversed, hang on the gap, and on giving electrons and holes the same relaxation time. r²SCAN usually makes a gap too narrow. HSE06 gives these bands a gap of 0.56 eV.", "The bands have a gap of 0.20 eV, against a gap of 0.36 eV without spin–orbit coupling.", "Within 0.3 eV of their top, the valence bands have maxima at Γ (one valley) and at Γ (one valley, 0.13 eV lower).", "The sums count the calculated bands' states within 1.2 eV of the band edges, with BoltzTraP2's limit on the Fermi function's argument (fd._FD_XMAX) set to 60. For the second set, our script finds the mean squared velocity at each energy in bins of 0.005 meV, on up to eight randomly shifted k-meshes.", "BoltzTraP2 interpolated the bands from 781 k-points that symmetry leaves distinct, and misses further points near the edges by about 1 meV. The crystal's lattice planes lie up to 8.5 Å apart, so each k-point near a band edge was put on a line of 20 across the zone, at right angles to those planes. As a check, the sums were repeated with lines of half as many, and with a Fourier series that is smoother from one line to the next, and on a coarser mesh of the interpolated bands, each time with other random shifts. That changes the given tables of Seebeck coefficients and conductivities by 2% or less, with a coefficient's size taken as at least 86 μV/K and at most 500.", "The highest power factor is sought among the dopings of 10¹⁷ to 10²¹ per cm³ that give the coefficient the carriers' own sign, and leave the Fermi level within 0.5 eV of the gap. At 300 K its coefficient is under 100 μV/K in size, so the carriers' own conduction of heat would leave a poor thermoelectric.", "The remaining notes are on the crystal's structure and ground state.", "An estimate puts this formula's other structure higher. It rests on a stored DFT result in the DFT code's r²SCAN, shifted by a fit to the scale of the DFT code's r²SCAN+rVV10. Only the shift depends on a structure that a learned potential relaxed."]}, "run_times": {"this_property": ["r²SCAN single point (14 atoms, 24 k-points): 19 s on 4 vCPUs (AMD EPYC).", "r²SCAN single point (14 atoms, 5×5×5 k-mesh): 33 s on 16 vCPUs (Intel Xeon).", "r²SCAN single point with band energies, 2 runs (14 atoms, 63 k-points): 20 s (bands at 13 k-points) and 42 s (bands at 113 k-points) on 16 vCPUs (AMD EPYC).", "r²SCAN single point with band energies (14 atoms, 63 k-points, bands at 5 k-points): 43 s on 4 vCPUs (AMD EPYC).", "r²SCAN+SOC single point with band energies, 4 runs (14 atoms, 48 k-points): from 19 s (bands at 5 k-points) to 2.4 min (bands at 45 k-points) on 16 vCPUs, summing to 4.6 min.", "r²SCAN+SOC single point with band energies, 4 runs (14 atoms, 48 k-points): from 6.2 min (bands at 152 k-points) to 15 min (bands at 153 k-points) on 16 vCPUs (Intel Xeon), summing to 44 min.", "BoltzTraP2, band interpolation and Boltzmann transport, 4 runs (14 atoms, 18 bands): from 62 s to 2.4 min (both of those: 781 irreducible k-points) on 4 vCPUs (AMD EPYC), summing to 7.1 min.", "BoltzTraP2, band interpolation and search for valleys (14 atoms, 18 bands, 176 irreducible k-points): 16 s on 4 vCPUs (AMD EPYC).", "Together these used 14 vCPU-hours."]}}